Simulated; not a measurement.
{"formula": "K2CdPt2O6", "space_group": "C2/m", "property": "effective masses", "method": {"name": "r²SCAN without spin–orbit coupling or phonons, as the bare bands' conductivity masses, averaged over each edge's carriers at 300 K", "program": "The DFT code and BoltzTraP2 26.3.1", "known_error": "We have no test on the edges of a gap that may lie between d levels, whose masses depend strongly on the functional."}, "notes": ["A carrier's mass is the harmonic mean over directions.", "The distance to the next band is the least at one k-point, among the states within 0.1 eV of the edge.", "Coordinates of k are in the reciprocal axes of the conventional cell.", "The remaining notes are on the crystal's structure and ground state.", "The gap of an oxide of Zn, Cd, In or tetravalent Sn in r²SCAN is often half the real one."], "structure": {"cell": {"a": 5.5, "b": 9.697, "c": 6.289, "beta": 106.25}, "sites": [["K", "4g", 0, 0.1616, 0], ["Cd", "2c", 0, 0, 0.5], ["Pt", "4h", 0, 0.3343, 0.5], ["O", "4i", 0.3072, 0, 0.3254], ["O", "8j", 0.2327, 0.1817, 0.6718]], "relaxed_in": "r²SCAN", "starting_structure": "a guess, made by putting other elements into another crystal's structure, and relaxing or resizing it with learned potentials"}, "values": {"electron_mass_mₑ": 1.9, "electron_masses_by_direction_mₑ": {"at 18° from [10−1]": 1.3, "along b": 1.6, "at 10° from [101]": 5.0}, "electron_density_of_states_mass_mₑ": 3.2, "effective_density_of_conduction_states_at_300_K_per_cm3": 1.4e+20, "conduction_bottom_at": "near k = (0.66, 0, −0.38)", "distance_to_the_next_conduction_band_eV": 0.42, "hole_mass_mₑ": 2.3, "hole_masses_by_direction_mₑ": {"at 4° from a": 1.2, "along b": 2.4, "at 4° from the normal to the ab plane": 10}, "hole_density_of_states_mass_mₑ": 2.9, "effective_density_of_valence_states_at_300_K_per_cm3": 1.2e+20, "valence_top_at": "zone-boundary point k = (0, 1, 0)", "distance_to_the_next_valence_band_eV": 0.25}, "ground_state": {"method": "r²SCAN", "program": "dft", "energy_above_hull_meV_per_atom": 0, "magnetic_order": "none"}, "run_times": {"this_property": ["r²SCAN single point with band energies, 2 runs (11 atoms, 4×4×4 k-mesh): 9 s (bands at 1 k-point) and 31 s (bands at 110 k-points) on 4 vCPUs (Intel Xeon).", "r²SCAN single point with band energies, 4 runs (11 atoms, 4×4×4 k-mesh): from 9 s (bands at 320 k-points) to 27 s (bands at 291 k-points) on 16 vCPUs, summing to 60 s.", "BoltzTraP2, band interpolation and Boltzmann transport (11 atoms, 5 bands, 622 irreducible k-points): 10 s on 4 vCPUs (AMD EPYC).", "Together these used 19 vCPU-minutes."]}}